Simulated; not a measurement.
{"material": "Hf0.5Zr0.5O2 with B on 18.8% of the cation sites and compensating vacancies on 4.69% of the O sites, stress-free", "wanted": "its permittivity, stiffness and piezoelectric constants", "series": ["Hf0.5Zr0.5O2 with 6 X on cation sites and 3 anion vacancies, in a cell of 32 formula units, stress-free: the element X changes", "Hf0.5Zr0.5O2 with 2n B on cation sites and n anion vacancies, in a cell of 32 formula units, stress-free: the number n changes"], "method": "Plane-wave PAW DFT, at 0 K, in a neutral periodic cell of 32 formula units, Hf13Zr13B6O61, with a smooth cutoff centred at 570 eV. Structures were searched with the learned potential PET-MAD, and relaxed on the forces of r²SCAN+rVV10. The cations are in one fixed quasi-random arrangement. Vacancies and guest anions are on the lowest sites that a search of each stress-free phase found. The search for the tetragonal phase leans against forms in which Hf and Zr lose their eighth bond, so such a form can lie lower. The cell's edges are relaxed and its angles held, but for the monoclinic one.", "phases": {"polar orthorhombic (Pca2₁)": {"not_found": "It relaxed to a structure nearer to the tetragonal phase. It ended 0.58 Å rms from the pure tetragonal phase, with 18 atoms over 0.7 Å from its sites, and 43% of the way to the polar phase."}, "tetragonal (P4₂/nmc)": {"not_found": "It distorted past our own limits for counting it as that phase. It ended 0.53 Å rms from the pure tetragonal phase, with 17 atoms over 0.7 Å from its sites, and 20% of the way to the antipolar phase."}, "monoclinic (P2₁/c)": {"not_found": "It distorted past our own limits for counting it as that phase. It ended 0.39 Å rms from the pure monoclinic phase, with 6 atoms over 0.7 Å from its sites, and 11% of the way to the antipolar phase."}}, "run_times": ["one phase's search with PET-MAD, and its r²SCAN+rVV10 relaxations, 6 runs (93 atoms): 1,601 to 6,475 s each on 8 vCPUs (AMD EPYC)."]}